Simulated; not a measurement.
{"series": "Thermal ALD on CoSi₂(110) with SiH2I2", "what_changes": "the metal's precursor", "about": "These values are gathered from the members' own records, and the series may have further members that aren't given here. A pair of members is compared in the methods that have both. The methods disagree on it if two put it in opposite orders, each by more than any stated margin, and it's otherwise too close to tell if one is within that margin. Signs are counted likewise. A percentage is null where the mean size is within the margin. Agreement between methods doesn't show that they're right.", "quantities": [{"quantity": "the lowest temperature at which the film grows, limited or not, in K", "methods_and_checks": ["Our own mean-field simulations of thermal ALD on one face of the film, every 25 °C from 50 to 650 °C, with rate constants from plane-wave DFT: rev-vdW-DF2's structures and vibrations, and each functional's single points. The model has only the film's own surface and buries free carbon only where a quantity says so, so it can miss the decomposition that ends a real window. It assumes that by-products never return, so that an uphill cycle can run, that a dose of Si or B limits itself, and that just one layer of a compound film can react in a cycle, and mixes freely. It also assumes that H and a co-reactant's own species don't crowd the precursor's, though in DFT's layers they do. Many windows rest on that, so a note gives rev-vdW-DF2's value with shared crowding where it differs. Each cycle has its own list of steps, whose choice can change a carbon-bearing precursor's growth hundreds of times, and decide whether there is any. A full layer can jam, since a step's products need their whole size in it, which can give a false lack of growth. Growth can be very sensitive to those sizes: making one residue 7% smaller cut one cycle's a hundredfold, and giving fragments that differ only in H their own sizes, in place of one, moved some onsets by over 200 K, in several functionals alike. Growth counts as the film's where it's near its composition, the precursor doesn't go on depositing with its residues, and no one foreign solid stays favoured, with over one atom a nm² of its foreign elements on the face, through all the doses (in unlimited growth, the precursor's) of the last cycle, or of most of the last ones where they swing. One usually is after some dose, so a real film may be impure. Growth doesn't count as self-limited where a longer dose of the precursor, or of a co-reactant with Al or Zn, was found to raise the deposit steeply, to several layers. All four functionals put every checked deposition from a halide, a carbonyl or RuO4 too far uphill, by about half of its enthalpy's mean size, so a lack of growth, or etching, may be false even where they agree. This model missed our pass mark against published processes (70% of each outcome right, and temperatures within 50 K, better than guessing their median and 75% in order). So did an earlier version, whose cases guided its changes. It ran at its own doses, on flat faces, and is fitted to no case, but wasn't built blind to any. Growth counted, self-limited or not, at any temperature that the paper tried, unless one foreign solid stayed favoured. The figures are rev-vdW-DF2's. Its new cases are too few for a pass. Of 6 processes that grew the metal, it grew it in 3, but all of those are just old cases with one more dose. In 6 that grew an oxide or a nitride, it grew no metal, but nothing else either. For 7 precursors, its temperatures of decomposition were a mean 219 K from the published ones (42% of the absolute temperature; +162 K with its sign), or 120 K (23%; +40 K) if their carbon can become graphite, against 85 K for guessing their median. Many of the published ones are only upper bounds, and one is disputed. On the old cases, which are no test of the changes, it grew the metal in 19 of the 24 that did (RPBE in 4, and rev-vdW-DF2 in 2 if every adsorbate crowds every other), and wrongly in 3 of the 11 that didn't. It was off by 78 K (16%; +58 K) in 18 lowest reported temperatures of growth, against 47 K for guessing, and by 267 K (50%; +255 K) in 8 of decomposition, or 126 K (24%; +37 K) with graphite, against 86 K. Temperatures outside 50 to 650 °C count as those ends, and without graphite 9 of the 15 precursors didn't decompose below 650 °C. Most of the processes that grew the metal burn the ligands of Ru, Rh or Ir, and none confirms the model's growth from a chloride, or of a silicide or an aluminide. The model also missed our pass mark on published processes for Co, Cu, Ni, Pt, W and four nitrides, with no silicide or aluminide among them. They were listed beforehand, but the model was then changed after runs on closely related cycles, and a few weren't calculated. In rev-vdW-DF2 it grew the metal in 13 of 15 that did (7 if every adsorbate crowds every other, and 4 in RPBE), though two of those were only a Cu precursor's own decomposition. The count stayed at 13 until more of nitrogen's steps were added, which made it 14, but that came after these results had been seen, so the gain is no test. It grew the metal in just 2 of 12 more that had been set aside as poorer tests. It grew a conducting nitride in 2 of 10 that did, and only from 450 °C. Of 28 that gave an oxide, another nitride or nothing, it wrongly grew the conductor in 11 (4 with that crowding), and nothing in 14. With O₂ or O₃ as the only co-reactant, all 12 processes of Co, Cu, Ni and W really gave oxides, but it gave the metal in 7. It was off by a mean 122 K (23% of the absolute temperature; +89 K with its sign) in 11 lowest reported temperatures of growth, most of all on the nitrides, against 79 K for guessing their median. In 11 temperatures of decomposition, many only bounds and none on Cu or Ni, it was off by 264 K (51%; +264 K), or 135 K (26%; +84 K) with graphite, against 66 K. Those figures count as 650 °C the 2 that didn't grow below that, and the 7 that didn't decompose (1 with graphite)."], "members": [{"member": "Co(CH2CHCH2)(CO)3", "note": "None up to 923 K in rev-vdW-DF2, r²SCAN+rVV10, optB88-vdW and RPBE. How much of it would form wasn't calculated. The precursor's carbon has no sink in the model's main runs, so any that stays shuts the face, and limits the growth by assumption. A lack of deposition by the precursor alone, or a window's upper end, is therefore no sign that it's stable. In the other limit, if its carbon can also become graphite with no barrier, which may be too easy, the precursor alone first goes on depositing at 475 °C in rev-vdW-DF2."}, {"member": "Co(CO)3(NO)", "note": "None up to 923 K in rev-vdW-DF2, r²SCAN+rVV10, optB88-vdW and RPBE. The precursor's carbon has no sink in the model's main runs, so any that stays shuts the face, and limits the growth by assumption. A lack of deposition by the precursor alone, or a window's upper end, is therefore no sign that it's stable. In the other limit, if its carbon can also become graphite with no barrier, which may be too easy, the precursor alone still stops up to 650 °C in rev-vdW-DF2. Other residues, or fragments that don't reach bare C, can still shut the face, so that is no sign of stability either. Near or below the simulated amounts of N* and O*, DFT's layers rebuild the face or react, so their saturation is unsure, and a real face may go on reacting."}, {"member": "Co(EtCp)2", "note": "None up to 923 K in rev-vdW-DF2, r²SCAN+rVV10, optB88-vdW and RPBE. Any metal from the precursor by itself grows at this compound face's rates, though it would soon cover the face, so such growth may be false. The precursor's carbon has no sink in the model's main runs, so any that stays shuts the face, and limits the growth by assumption. A lack of deposition by the precursor alone, or a window's upper end, is therefore no sign that it's stable. In the other limit, if its carbon can also become graphite with no barrier, which may be too easy, the precursor alone first goes on depositing at 400 °C in rev-vdW-DF2."}, {"member": "Co(Me-amd)2", "note": "None up to 923 K in rev-vdW-DF2, r²SCAN+rVV10, optB88-vdW and RPBE. How much of it would form wasn't calculated. The precursor's carbon has no sink in the model's main runs, so any that stays shuts the face, and limits the growth by assumption. A lack of deposition by the precursor alone, or a window's upper end, is therefore no sign that it's stable. In the other limit, if its carbon can also become graphite with no barrier, which may be too easy, the precursor alone first goes on depositing at 350 °C in rev-vdW-DF2. Each functional takes free Co(Me-amd)2 at its own lowest spin, with 1 unpaired electron in rev-vdW-DF2, but 3 in r²SCAN+rVV10. On the face they all began from rev-vdW-DF2's spin, so one that favours another may bind it too weakly, by up to several tenths of an eV."}, {"member": "Co(acac)2", "note": "None up to 923 K in rev-vdW-DF2, r²SCAN+rVV10, optB88-vdW and RPBE. The cycles already deposit from 923 K in rev-vdW-DF2 (solid C) and 873 K in optB88-vdW (solid C), and only the favouring of that solid keeps this from counting. How much of it would form wasn't calculated. The precursor's carbon has no sink in the model's main runs, so any that stays shuts the face, and limits the growth by assumption. A lack of deposition by the precursor alone, or a window's upper end, is therefore no sign that it's stable. In the other limit, if its carbon can also become graphite with no barrier, which may be too easy, the precursor alone still stops up to 650 °C in rev-vdW-DF2. Other residues, or fragments that don't reach bare C, can still shut the face, so that is no sign of stability either. Each functional takes free Co(acac)2 at its own lowest spin, with 1 unpaired electron in rev-vdW-DF2, but 3 in r²SCAN+rVV10. On the face they all began from rev-vdW-DF2's spin, so one that favours another may bind it too weakly, by up to several tenths of an eV."}, {"member": "Co(acac)3", "note": "None up to 923 K in rev-vdW-DF2, r²SCAN+rVV10, optB88-vdW and RPBE. The precursor's carbon has no sink in the model's main runs, so any that stays shuts the face, and limits the growth by assumption. A lack of deposition by the precursor alone, or a window's upper end, is therefore no sign that it's stable. In the other limit, if its carbon can also become graphite with no barrier, which may be too easy, the precursor alone still stops up to 650 °C in rev-vdW-DF2. Other residues, or fragments that don't reach bare C, can still shut the face, so that is no sign of stability either."}, {"member": "Co(iPr-amd)2", "note": "None up to 923 K in rev-vdW-DF2, r²SCAN+rVV10, optB88-vdW and RPBE. As the precursor lands, a ligand already lets go of much of its hold on the metal, so its binding includes that, and its first barriers aren't those of the whole molecule. Whether a search finds such a form is partly chance, and can make similar precursors' binding differ by over 2 eV. The precursor's carbon has no sink in the model's main runs, so any that stays shuts the face, and limits the growth by assumption. A lack of deposition by the precursor alone, or a window's upper end, is therefore no sign that it's stable. In the other limit, if its carbon can also become graphite with no barrier, which may be too easy, the precursor alone first goes on depositing at 375 °C in rev-vdW-DF2. Each functional takes free Co(iPr-amd)2 at its own lowest spin, with 1 unpaired electron in rev-vdW-DF2, but 3 in r²SCAN+rVV10 and 3 in RPBE. On the face they all began from rev-vdW-DF2's spin, so one that favours another may bind it too weakly, by up to several tenths of an eV."}, {"member": "Co(iPr-dad)2", "note": "None up to 923 K in rev-vdW-DF2, r²SCAN+rVV10, optB88-vdW and RPBE. The precursor's carbon has no sink in the model's main runs, so any that stays shuts the face, and limits the growth by assumption. A lack of deposition by the precursor alone, or a window's upper end, is therefore no sign that it's stable. In the other limit, if its carbon can also become graphite with no barrier, which may be too easy, the precursor alone first goes on depositing at 500 °C in rev-vdW-DF2."}, {"member": "Co(tmeda)Cl2", "note": "None up to 923 K in r²SCAN+rVV10 and RPBE. How much of it would form wasn't calculated. Any metal from the precursor by itself grows at this compound face's rates, though it would soon cover the face, so such growth may be false. The precursor's carbon has no sink in the model's main runs, so any that stays shuts the face, and limits the growth by assumption. A lack of deposition by the precursor alone, or a window's upper end, is therefore no sign that it's stable. In the other limit, if its carbon can also become graphite with no barrier, which may be too easy, the precursor alone first goes on depositing at 400 °C in rev-vdW-DF2. At 250 to 300 °C in optB88-vdW the cycles don't settle, but swing, and their mean is given. Such swings need the model's uniform layer, and may not be real. In rev-vdW-DF2 at 200 to 400 °C a dose converts or removes nearly all of the main solid in the one layer within reach, so with a deeper reach it might go on."}, {"member": "Co2(CO)8", "note": "None up to 923 K in rev-vdW-DF2 and optB88-vdW. With shared crowding, 398 K. How much of it would form wasn't calculated. Any metal from the precursor by itself grows at this compound face's rates, though it would soon cover the face, so such growth may be false. The precursor's carbon has no sink in the model's main runs, so any that stays shuts the face, and limits the growth by assumption. A lack of deposition by the precursor alone, or a window's upper end, is therefore no sign that it's stable. Growth counts as self-limited at 425 to 450 °C in RPBE, though it's unlimited at a lower temperature. Only thresholds tell the two apart, so it may still rise in step with the dose.", "r²SCAN+rVV10": 373.0, "RPBE": 848.0}, {"member": "CoCl2", "note": "None up to 923 K in RPBE. Perhaps lower in r²SCAN+rVV10. With shared crowding, none. For this halide the functionals may err downhill. rev-vdW-DF2's enthalpy of 1/2 [CoCl2]2(g) → Co(s) + Cl2(g) at 25 °C is 0.99 eV, 40% under ωB97M-V's 1.66 (which uses the metal's measured sublimation), and optB88-vdW's is near it. So their growth, above all by the precursor alone, may be false or begin too cold. Any metal from the precursor by itself grows at this compound face's rates, though it would soon cover the face, so such growth may be false. The model doesn't let it, so any growth there may be false. Growth counts as self-limited at 425 to 475 °C in optB88-vdW, though it's unlimited at a lower temperature. Only thresholds tell the two apart, so it may still rise in step with the dose. At 350 to 375 °C in r²SCAN+rVV10 the cycles don't settle, but swing, and their mean is given. Such swings need the model's uniform layer, and may not be real.", "rev-vdW-DF2": 898.0, "optB88-vdW": 773.0}, {"member": "CoCp(CO)2", "note": "None up to 923 K in rev-vdW-DF2, r²SCAN+rVV10, optB88-vdW and RPBE. As the precursor lands, a ligand already lets go of much of its hold on the metal, so its binding includes that, and its first barriers aren't those of the whole molecule. Whether a search finds such a form is partly chance, and can make similar precursors' binding differ by over 2 eV. The precursor's carbon has no sink in the model's main runs, so any that stays shuts the face, and limits the growth by assumption. A lack of deposition by the precursor alone, or a window's upper end, is therefore no sign that it's stable. In the other limit, if its carbon can also become graphite with no barrier, which may be too easy, the precursor alone first goes on depositing at 450 °C in rev-vdW-DF2."}, {"member": "CoH(PF3)4", "note": "None up to 923 K in rev-vdW-DF2, r²SCAN+rVV10 and RPBE. Any metal from the precursor by itself grows at this compound face's rates, though it would soon cover the face, so such growth may be false. ", "optB88-vdW": 823.0}]}, {"quantity": "the lowest temperature at which the precursor by itself goes on depositing its metal, or a carbide, nitride, oxide or phosphide of it, in K", "methods_and_checks": ["Our own mean-field simulations of thermal ALD on one face of the film, every 25 °C from 50 to 650 °C, with rate constants from plane-wave DFT: rev-vdW-DF2's structures and vibrations, and each functional's single points. The model has only the film's own surface and buries free carbon only where a quantity says so, so it can miss the decomposition that ends a real window. It assumes that by-products never return, so that an uphill cycle can run, that a dose of Si or B limits itself, and that just one layer of a compound film can react in a cycle, and mixes freely. It also assumes that H and a co-reactant's own species don't crowd the precursor's, though in DFT's layers they do. Many windows rest on that, so a note gives rev-vdW-DF2's value with shared crowding where it differs. Each cycle has its own list of steps, whose choice can change a carbon-bearing precursor's growth hundreds of times, and decide whether there is any. A full layer can jam, since a step's products need their whole size in it, which can give a false lack of growth. Growth can be very sensitive to those sizes: making one residue 7% smaller cut one cycle's a hundredfold, and giving fragments that differ only in H their own sizes, in place of one, moved some onsets by over 200 K, in several functionals alike. Growth counts as the film's where it's near its composition, the precursor doesn't go on depositing with its residues, and no one foreign solid stays favoured, with over one atom a nm² of its foreign elements on the face, through all the doses (in unlimited growth, the precursor's) of the last cycle, or of most of the last ones where they swing. One usually is after some dose, so a real film may be impure. Growth doesn't count as self-limited where a longer dose of the precursor, or of a co-reactant with Al or Zn, was found to raise the deposit steeply, to several layers. All four functionals put every checked deposition from a halide, a carbonyl or RuO4 too far uphill, by about half of its enthalpy's mean size, so a lack of growth, or etching, may be false even where they agree. This model missed our pass mark against published processes (70% of each outcome right, and temperatures within 50 K, better than guessing their median and 75% in order). So did an earlier version, whose cases guided its changes. It ran at its own doses, on flat faces, and is fitted to no case, but wasn't built blind to any. Growth counted, self-limited or not, at any temperature that the paper tried, unless one foreign solid stayed favoured. The figures are rev-vdW-DF2's. Its new cases are too few for a pass. Of 6 processes that grew the metal, it grew it in 3, but all of those are just old cases with one more dose. In 6 that grew an oxide or a nitride, it grew no metal, but nothing else either. For 7 precursors, its temperatures of decomposition were a mean 219 K from the published ones (42% of the absolute temperature; +162 K with its sign), or 120 K (23%; +40 K) if their carbon can become graphite, against 85 K for guessing their median. Many of the published ones are only upper bounds, and one is disputed. On the old cases, which are no test of the changes, it grew the metal in 19 of the 24 that did (RPBE in 4, and rev-vdW-DF2 in 2 if every adsorbate crowds every other), and wrongly in 3 of the 11 that didn't. It was off by 78 K (16%; +58 K) in 18 lowest reported temperatures of growth, against 47 K for guessing, and by 267 K (50%; +255 K) in 8 of decomposition, or 126 K (24%; +37 K) with graphite, against 86 K. Temperatures outside 50 to 650 °C count as those ends, and without graphite 9 of the 15 precursors didn't decompose below 650 °C. Most of the processes that grew the metal burn the ligands of Ru, Rh or Ir, and none confirms the model's growth from a chloride, or of a silicide or an aluminide. The model also missed our pass mark on published processes for Co, Cu, Ni, Pt, W and four nitrides, with no silicide or aluminide among them. They were listed beforehand, but the model was then changed after runs on closely related cycles, and a few weren't calculated. In rev-vdW-DF2 it grew the metal in 13 of 15 that did (7 if every adsorbate crowds every other, and 4 in RPBE), though two of those were only a Cu precursor's own decomposition. The count stayed at 13 until more of nitrogen's steps were added, which made it 14, but that came after these results had been seen, so the gain is no test. It grew the metal in just 2 of 12 more that had been set aside as poorer tests. It grew a conducting nitride in 2 of 10 that did, and only from 450 °C. Of 28 that gave an oxide, another nitride or nothing, it wrongly grew the conductor in 11 (4 with that crowding), and nothing in 14. With O₂ or O₃ as the only co-reactant, all 12 processes of Co, Cu, Ni and W really gave oxides, but it gave the metal in 7. It was off by a mean 122 K (23% of the absolute temperature; +89 K with its sign) in 11 lowest reported temperatures of growth, most of all on the nitrides, against 79 K for guessing their median. In 11 temperatures of decomposition, many only bounds and none on Cu or Ni, it was off by 264 K (51%; +264 K), or 135 K (26%; +84 K) with graphite, against 66 K. Those figures count as 650 °C the 2 that didn't grow below that, and the 7 that didn't decompose (1 with graphite)."], "members": [{"member": "Co(CH2CHCH2)(CO)3", "note": "No temperature can be given in rev-vdW-DF2, r²SCAN+rVV10, optB88-vdW and RPBE. With shared crowding, 773 K. The precursor's carbon has no sink in the model's main runs, so any that stays shuts the face, and limits the growth by assumption. A lack of deposition by the precursor alone, or a window's upper end, is therefore no sign that it's stable. In the other limit, if its carbon can also become graphite with no barrier, which may be too easy, the precursor alone first goes on depositing at 475 °C in rev-vdW-DF2."}, {"member": "Co(CO)3(NO)", "note": "No temperature can be given in rev-vdW-DF2, r²SCAN+rVV10, optB88-vdW and RPBE. The precursor's carbon has no sink in the model's main runs, so any that stays shuts the face, and limits the growth by assumption. A lack of deposition by the precursor alone, or a window's upper end, is therefore no sign that it's stable. In the other limit, if its carbon can also become graphite with no barrier, which may be too easy, the precursor alone still stops up to 650 °C in rev-vdW-DF2. Other residues, or fragments that don't reach bare C, can still shut the face, so that is no sign of stability either. Near or below the simulated amounts of N* and O*, DFT's layers rebuild the face or react, so their saturation is unsure, and a real face may go on reacting."}, {"member": "Co(EtCp)2", "note": "No temperature can be given in rev-vdW-DF2, r²SCAN+rVV10 and RPBE. Any metal from the precursor by itself grows at this compound face's rates, though it would soon cover the face, so such growth may be false. The precursor's carbon has no sink in the model's main runs, so any that stays shuts the face, and limits the growth by assumption. A lack of deposition by the precursor alone, or a window's upper end, is therefore no sign that it's stable. In the other limit, if its carbon can also become graphite with no barrier, which may be too easy, the precursor alone first goes on depositing at 400 °C in rev-vdW-DF2."}, {"member": "Co(Me-amd)2", "note": "No temperature can be given in rev-vdW-DF2, r²SCAN+rVV10, optB88-vdW and RPBE. The precursor's carbon has no sink in the model's main runs, so any that stays shuts the face, and limits the growth by assumption. A lack of deposition by the precursor alone, or a window's upper end, is therefore no sign that it's stable. In the other limit, if its carbon can also become graphite with no barrier, which may be too easy, the precursor alone first goes on depositing at 350 °C in rev-vdW-DF2. Each functional takes free Co(Me-amd)2 at its own lowest spin, with 1 unpaired electron in rev-vdW-DF2, but 3 in r²SCAN+rVV10. On the face they all began from rev-vdW-DF2's spin, so one that favours another may bind it too weakly, by up to several tenths of an eV."}, {"member": "Co(acac)2", "note": "No temperature can be given in rev-vdW-DF2, r²SCAN+rVV10, optB88-vdW and RPBE. The precursor's carbon has no sink in the model's main runs, so any that stays shuts the face, and limits the growth by assumption. A lack of deposition by the precursor alone, or a window's upper end, is therefore no sign that it's stable. In the other limit, if its carbon can also become graphite with no barrier, which may be too easy, the precursor alone still stops up to 650 °C in rev-vdW-DF2. Other residues, or fragments that don't reach bare C, can still shut the face, so that is no sign of stability either. Each functional takes free Co(acac)2 at its own lowest spin, with 1 unpaired electron in rev-vdW-DF2, but 3 in r²SCAN+rVV10. On the face they all began from rev-vdW-DF2's spin, so one that favours another may bind it too weakly, by up to several tenths of an eV."}, {"member": "Co(acac)3", "note": "No temperature can be given in rev-vdW-DF2, r²SCAN+rVV10, optB88-vdW and RPBE. The precursor's carbon has no sink in the model's main runs, so any that stays shuts the face, and limits the growth by assumption. A lack of deposition by the precursor alone, or a window's upper end, is therefore no sign that it's stable. In the other limit, if its carbon can also become graphite with no barrier, which may be too easy, the precursor alone still stops up to 650 °C in rev-vdW-DF2. Other residues, or fragments that don't reach bare C, can still shut the face, so that is no sign of stability either."}, {"member": "Co(iPr-amd)2", "note": "No temperature can be given in rev-vdW-DF2, r²SCAN+rVV10, optB88-vdW and RPBE. As the precursor lands, a ligand already lets go of much of its hold on the metal, so its binding includes that, and its first barriers aren't those of the whole molecule. Whether a search finds such a form is partly chance, and can make similar precursors' binding differ by over 2 eV. The precursor's carbon has no sink in the model's main runs, so any that stays shuts the face, and limits the growth by assumption. A lack of deposition by the precursor alone, or a window's upper end, is therefore no sign that it's stable. In the other limit, if its carbon can also become graphite with no barrier, which may be too easy, the precursor alone first goes on depositing at 375 °C in rev-vdW-DF2. Each functional takes free Co(iPr-amd)2 at its own lowest spin, with 1 unpaired electron in rev-vdW-DF2, but 3 in r²SCAN+rVV10 and 3 in RPBE. On the face they all began from rev-vdW-DF2's spin, so one that favours another may bind it too weakly, by up to several tenths of an eV."}, {"member": "Co(iPr-dad)2", "note": "No temperature can be given in rev-vdW-DF2, r²SCAN+rVV10, optB88-vdW and RPBE. The precursor's carbon has no sink in the model's main runs, so any that stays shuts the face, and limits the growth by assumption. A lack of deposition by the precursor alone, or a window's upper end, is therefore no sign that it's stable. In the other limit, if its carbon can also become graphite with no barrier, which may be too easy, the precursor alone first goes on depositing at 500 °C in rev-vdW-DF2."}, {"member": "Co(tmeda)Cl2", "note": "No temperature can be given in r²SCAN+rVV10 and RPBE. Any metal from the precursor by itself grows at this compound face's rates, though it would soon cover the face, so such growth may be false. The precursor's carbon has no sink in the model's main runs, so any that stays shuts the face, and limits the growth by assumption. A lack of deposition by the precursor alone, or a window's upper end, is therefore no sign that it's stable. In the other limit, if its carbon can also become graphite with no barrier, which may be too easy, the precursor alone first goes on depositing at 400 °C in rev-vdW-DF2.", "rev-vdW-DF2": 673.0}, {"member": "Co2(CO)8", "note": "With shared crowding, 473 K. Any metal from the precursor by itself grows at this compound face's rates, though it would soon cover the face, so such growth may be false. The precursor's carbon has no sink in the model's main runs, so any that stays shuts the face, and limits the growth by assumption. A lack of deposition by the precursor alone, or a window's upper end, is therefore no sign that it's stable.", "r²SCAN+rVV10": 448.0, "optB88-vdW": 448.0}, {"member": "CoCl2", "note": "None up to 923 K in r²SCAN+rVV10 and RPBE. For this halide the functionals may err downhill. rev-vdW-DF2's enthalpy of 1/2 [CoCl2]2(g) → Co(s) + Cl2(g) at 25 °C is 0.99 eV, 40% under ωB97M-V's 1.66 (which uses the metal's measured sublimation), and optB88-vdW's is near it. So their growth, above all by the precursor alone, may be false or begin too cold. Any metal from the precursor by itself grows at this compound face's rates, though it would soon cover the face, so such growth may be false. The model doesn't let it, so any growth there may be false.", "optB88-vdW": 598.0}, {"member": "CoCp(CO)2", "note": "No temperature can be given in rev-vdW-DF2, r²SCAN+rVV10, optB88-vdW and RPBE. As the precursor lands, a ligand already lets go of much of its hold on the metal, so its binding includes that, and its first barriers aren't those of the whole molecule. Whether a search finds such a form is partly chance, and can make similar precursors' binding differ by over 2 eV. The precursor's carbon has no sink in the model's main runs, so any that stays shuts the face, and limits the growth by assumption. A lack of deposition by the precursor alone, or a window's upper end, is therefore no sign that it's stable. In the other limit, if its carbon can also become graphite with no barrier, which may be too easy, the precursor alone first goes on depositing at 450 °C in rev-vdW-DF2."}, {"member": "CoH(PF3)4", "note": "None up to 923 K in rev-vdW-DF2, r²SCAN+rVV10 and RPBE. Any metal from the precursor by itself grows at this compound face's rates, though it would soon cover the face, so such growth may be false. ", "optB88-vdW": 923.0}]}, {"quantity": "the lowest temperature at which one dose of the precursor by itself leaves a C atom a nm² in broken ligands, in K", "methods_and_checks": ["Our own mean-field simulations of thermal ALD on one face of the film, every 25 °C from 50 to 650 °C, with rate constants from plane-wave DFT: rev-vdW-DF2's structures and vibrations, and each functional's single points. The model has only the film's own surface and buries free carbon only where a quantity says so, so it can miss the decomposition that ends a real window. It assumes that by-products never return, so that an uphill cycle can run, that a dose of Si or B limits itself, and that just one layer of a compound film can react in a cycle, and mixes freely. It also assumes that H and a co-reactant's own species don't crowd the precursor's, though in DFT's layers they do. Many windows rest on that, so a note gives rev-vdW-DF2's value with shared crowding where it differs. Each cycle has its own list of steps, whose choice can change a carbon-bearing precursor's growth hundreds of times, and decide whether there is any. A full layer can jam, since a step's products need their whole size in it, which can give a false lack of growth. Growth can be very sensitive to those sizes: making one residue 7% smaller cut one cycle's a hundredfold, and giving fragments that differ only in H their own sizes, in place of one, moved some onsets by over 200 K, in several functionals alike. Growth counts as the film's where it's near its composition, the precursor doesn't go on depositing with its residues, and no one foreign solid stays favoured, with over one atom a nm² of its foreign elements on the face, through all the doses (in unlimited growth, the precursor's) of the last cycle, or of most of the last ones where they swing. One usually is after some dose, so a real film may be impure. Growth doesn't count as self-limited where a longer dose of the precursor, or of a co-reactant with Al or Zn, was found to raise the deposit steeply, to several layers. All four functionals put every checked deposition from a halide, a carbonyl or RuO4 too far uphill, by about half of its enthalpy's mean size, so a lack of growth, or etching, may be false even where they agree. This model missed our pass mark against published processes (70% of each outcome right, and temperatures within 50 K, better than guessing their median and 75% in order). So did an earlier version, whose cases guided its changes. It ran at its own doses, on flat faces, and is fitted to no case, but wasn't built blind to any. Growth counted, self-limited or not, at any temperature that the paper tried, unless one foreign solid stayed favoured. The figures are rev-vdW-DF2's. Its new cases are too few for a pass. Of 6 processes that grew the metal, it grew it in 3, but all of those are just old cases with one more dose. In 6 that grew an oxide or a nitride, it grew no metal, but nothing else either. For 7 precursors, its temperatures of decomposition were a mean 219 K from the published ones (42% of the absolute temperature; +162 K with its sign), or 120 K (23%; +40 K) if their carbon can become graphite, against 85 K for guessing their median. Many of the published ones are only upper bounds, and one is disputed. On the old cases, which are no test of the changes, it grew the metal in 19 of the 24 that did (RPBE in 4, and rev-vdW-DF2 in 2 if every adsorbate crowds every other), and wrongly in 3 of the 11 that didn't. It was off by 78 K (16%; +58 K) in 18 lowest reported temperatures of growth, against 47 K for guessing, and by 267 K (50%; +255 K) in 8 of decomposition, or 126 K (24%; +37 K) with graphite, against 86 K. Temperatures outside 50 to 650 °C count as those ends, and without graphite 9 of the 15 precursors didn't decompose below 650 °C. Most of the processes that grew the metal burn the ligands of Ru, Rh or Ir, and none confirms the model's growth from a chloride, or of a silicide or an aluminide. The model also missed our pass mark on published processes for Co, Cu, Ni, Pt, W and four nitrides, with no silicide or aluminide among them. They were listed beforehand, but the model was then changed after runs on closely related cycles, and a few weren't calculated. In rev-vdW-DF2 it grew the metal in 13 of 15 that did (7 if every adsorbate crowds every other, and 4 in RPBE), though two of those were only a Cu precursor's own decomposition. The count stayed at 13 until more of nitrogen's steps were added, which made it 14, but that came after these results had been seen, so the gain is no test. It grew the metal in just 2 of 12 more that had been set aside as poorer tests. It grew a conducting nitride in 2 of 10 that did, and only from 450 °C. Of 28 that gave an oxide, another nitride or nothing, it wrongly grew the conductor in 11 (4 with that crowding), and nothing in 14. With O₂ or O₃ as the only co-reactant, all 12 processes of Co, Cu, Ni and W really gave oxides, but it gave the metal in 7. It was off by a mean 122 K (23% of the absolute temperature; +89 K with its sign) in 11 lowest reported temperatures of growth, most of all on the nitrides, against 79 K for guessing their median. In 11 temperatures of decomposition, many only bounds and none on Cu or Ni, it was off by 264 K (51%; +264 K), or 135 K (26%; +84 K) with graphite, against 66 K. Those figures count as 650 °C the 2 that didn't grow below that, and the 7 that didn't decompose (1 with graphite)."], "members": [{"member": "Co(CH2CHCH2)(CO)3", "note": "None up to 923 K in RPBE. Perhaps lower in rev-vdW-DF2, r²SCAN+rVV10 and optB88-vdW. The precursor's carbon has no sink in the model's main runs, so any that stays shuts the face, and limits the growth by assumption. A lack of deposition by the precursor alone, or a window's upper end, is therefore no sign that it's stable. In the other limit, if its carbon can also become graphite with no barrier, which may be too easy, the precursor alone first goes on depositing at 475 °C in rev-vdW-DF2."}, {"member": "Co(CO)3(NO)", "note": "None up to 923 K in rev-vdW-DF2, r²SCAN+rVV10, optB88-vdW and RPBE. The precursor's carbon has no sink in the model's main runs, so any that stays shuts the face, and limits the growth by assumption. A lack of deposition by the precursor alone, or a window's upper end, is therefore no sign that it's stable. In the other limit, if its carbon can also become graphite with no barrier, which may be too easy, the precursor alone still stops up to 650 °C in rev-vdW-DF2. Other residues, or fragments that don't reach bare C, can still shut the face, so that is no sign of stability either. Near or below the simulated amounts of N* and O*, DFT's layers rebuild the face or react, so their saturation is unsure, and a real face may go on reacting."}, {"member": "Co(EtCp)2", "note": "None up to 923 K in RPBE. Perhaps lower in rev-vdW-DF2, r²SCAN+rVV10 and optB88-vdW. Any metal from the precursor by itself grows at this compound face's rates, though it would soon cover the face, so such growth may be false. The precursor's carbon has no sink in the model's main runs, so any that stays shuts the face, and limits the growth by assumption. A lack of deposition by the precursor alone, or a window's upper end, is therefore no sign that it's stable. In the other limit, if its carbon can also become graphite with no barrier, which may be too easy, the precursor alone first goes on depositing at 400 °C in rev-vdW-DF2."}, {"member": "Co(Me-amd)2", "note": "None up to 923 K in RPBE. Perhaps lower in rev-vdW-DF2, r²SCAN+rVV10 and optB88-vdW. The precursor's carbon has no sink in the model's main runs, so any that stays shuts the face, and limits the growth by assumption. A lack of deposition by the precursor alone, or a window's upper end, is therefore no sign that it's stable. In the other limit, if its carbon can also become graphite with no barrier, which may be too easy, the precursor alone first goes on depositing at 350 °C in rev-vdW-DF2. Each functional takes free Co(Me-amd)2 at its own lowest spin, with 1 unpaired electron in rev-vdW-DF2, but 3 in r²SCAN+rVV10. On the face they all began from rev-vdW-DF2's spin, so one that favours another may bind it too weakly, by up to several tenths of an eV."}, {"member": "Co(acac)2", "note": "None up to 923 K in RPBE. Perhaps lower in rev-vdW-DF2, r²SCAN+rVV10 and optB88-vdW. The precursor's carbon has no sink in the model's main runs, so any that stays shuts the face, and limits the growth by assumption. A lack of deposition by the precursor alone, or a window's upper end, is therefore no sign that it's stable. In the other limit, if its carbon can also become graphite with no barrier, which may be too easy, the precursor alone still stops up to 650 °C in rev-vdW-DF2. Other residues, or fragments that don't reach bare C, can still shut the face, so that is no sign of stability either. Each functional takes free Co(acac)2 at its own lowest spin, with 1 unpaired electron in rev-vdW-DF2, but 3 in r²SCAN+rVV10. On the face they all began from rev-vdW-DF2's spin, so one that favours another may bind it too weakly, by up to several tenths of an eV."}, {"member": "Co(acac)3", "note": "None up to 923 K in RPBE. Perhaps lower in rev-vdW-DF2, r²SCAN+rVV10 and optB88-vdW. The precursor's carbon has no sink in the model's main runs, so any that stays shuts the face, and limits the growth by assumption. A lack of deposition by the precursor alone, or a window's upper end, is therefore no sign that it's stable. In the other limit, if its carbon can also become graphite with no barrier, which may be too easy, the precursor alone still stops up to 650 °C in rev-vdW-DF2. Other residues, or fragments that don't reach bare C, can still shut the face, so that is no sign of stability either."}, {"member": "Co(iPr-amd)2", "note": "None up to 923 K in RPBE. Perhaps lower in rev-vdW-DF2, r²SCAN+rVV10 and optB88-vdW. As the precursor lands, a ligand already lets go of much of its hold on the metal, so its binding includes that, and its first barriers aren't those of the whole molecule. Whether a search finds such a form is partly chance, and can make similar precursors' binding differ by over 2 eV. The precursor's carbon has no sink in the model's main runs, so any that stays shuts the face, and limits the growth by assumption. A lack of deposition by the precursor alone, or a window's upper end, is therefore no sign that it's stable. In the other limit, if its carbon can also become graphite with no barrier, which may be too easy, the precursor alone first goes on depositing at 375 °C in rev-vdW-DF2. Each functional takes free Co(iPr-amd)2 at its own lowest spin, with 1 unpaired electron in rev-vdW-DF2, but 3 in r²SCAN+rVV10 and 3 in RPBE. On the face they all began from rev-vdW-DF2's spin, so one that favours another may bind it too weakly, by up to several tenths of an eV."}, {"member": "Co(iPr-dad)2", "note": "None up to 923 K in RPBE. Perhaps lower in rev-vdW-DF2, r²SCAN+rVV10 and optB88-vdW. The precursor's carbon has no sink in the model's main runs, so any that stays shuts the face, and limits the growth by assumption. A lack of deposition by the precursor alone, or a window's upper end, is therefore no sign that it's stable. In the other limit, if its carbon can also become graphite with no barrier, which may be too easy, the precursor alone first goes on depositing at 500 °C in rev-vdW-DF2."}, {"member": "Co(tmeda)Cl2", "note": "None up to 923 K in RPBE. Perhaps lower in rev-vdW-DF2 and r²SCAN+rVV10. Any metal from the precursor by itself grows at this compound face's rates, though it would soon cover the face, so such growth may be false. The precursor's carbon has no sink in the model's main runs, so any that stays shuts the face, and limits the growth by assumption. A lack of deposition by the precursor alone, or a window's upper end, is therefore no sign that it's stable. In the other limit, if its carbon can also become graphite with no barrier, which may be too easy, the precursor alone first goes on depositing at 400 °C in rev-vdW-DF2."}, {"member": "Co2(CO)8", "note": "None up to 923 K in rev-vdW-DF2, r²SCAN+rVV10, optB88-vdW and RPBE. Any metal from the precursor by itself grows at this compound face's rates, though it would soon cover the face, so such growth may be false. The precursor's carbon has no sink in the model's main runs, so any that stays shuts the face, and limits the growth by assumption. A lack of deposition by the precursor alone, or a window's upper end, is therefore no sign that it's stable."}, {"member": "CoCp(CO)2", "note": "Perhaps lower in rev-vdW-DF2, r²SCAN+rVV10, optB88-vdW and RPBE. As the precursor lands, a ligand already lets go of much of its hold on the metal, so its binding includes that, and its first barriers aren't those of the whole molecule. Whether a search finds such a form is partly chance, and can make similar precursors' binding differ by over 2 eV. The precursor's carbon has no sink in the model's main runs, so any that stays shuts the face, and limits the growth by assumption. A lack of deposition by the precursor alone, or a window's upper end, is therefore no sign that it's stable. In the other limit, if its carbon can also become graphite with no barrier, which may be too easy, the precursor alone first goes on depositing at 450 °C in rev-vdW-DF2."}]}, {"quantity": "the lowest temperature at which the precursor by itself goes on depositing if its carbon can also become graphite with no barrier, in K", "methods_and_checks": ["Our own mean-field simulations of thermal ALD on one face of the film, every 25 °C from 50 to 650 °C, with rate constants from plane-wave DFT: rev-vdW-DF2's structures and vibrations, and each functional's single points. The model has only the film's own surface and buries free carbon only where a quantity says so, so it can miss the decomposition that ends a real window. It assumes that by-products never return, so that an uphill cycle can run, that a dose of Si or B limits itself, and that just one layer of a compound film can react in a cycle, and mixes freely. It also assumes that H and a co-reactant's own species don't crowd the precursor's, though in DFT's layers they do. Many windows rest on that, so a note gives rev-vdW-DF2's value with shared crowding where it differs. Each cycle has its own list of steps, whose choice can change a carbon-bearing precursor's growth hundreds of times, and decide whether there is any. A full layer can jam, since a step's products need their whole size in it, which can give a false lack of growth. Growth can be very sensitive to those sizes: making one residue 7% smaller cut one cycle's a hundredfold, and giving fragments that differ only in H their own sizes, in place of one, moved some onsets by over 200 K, in several functionals alike. Growth counts as the film's where it's near its composition, the precursor doesn't go on depositing with its residues, and no one foreign solid stays favoured, with over one atom a nm² of its foreign elements on the face, through all the doses (in unlimited growth, the precursor's) of the last cycle, or of most of the last ones where they swing. One usually is after some dose, so a real film may be impure. Growth doesn't count as self-limited where a longer dose of the precursor, or of a co-reactant with Al or Zn, was found to raise the deposit steeply, to several layers. All four functionals put every checked deposition from a halide, a carbonyl or RuO4 too far uphill, by about half of its enthalpy's mean size, so a lack of growth, or etching, may be false even where they agree. This model missed our pass mark against published processes (70% of each outcome right, and temperatures within 50 K, better than guessing their median and 75% in order). So did an earlier version, whose cases guided its changes. It ran at its own doses, on flat faces, and is fitted to no case, but wasn't built blind to any. Growth counted, self-limited or not, at any temperature that the paper tried, unless one foreign solid stayed favoured. The figures are rev-vdW-DF2's. Its new cases are too few for a pass. Of 6 processes that grew the metal, it grew it in 3, but all of those are just old cases with one more dose. In 6 that grew an oxide or a nitride, it grew no metal, but nothing else either. For 7 precursors, its temperatures of decomposition were a mean 219 K from the published ones (42% of the absolute temperature; +162 K with its sign), or 120 K (23%; +40 K) if their carbon can become graphite, against 85 K for guessing their median. Many of the published ones are only upper bounds, and one is disputed. On the old cases, which are no test of the changes, it grew the metal in 19 of the 24 that did (RPBE in 4, and rev-vdW-DF2 in 2 if every adsorbate crowds every other), and wrongly in 3 of the 11 that didn't. It was off by 78 K (16%; +58 K) in 18 lowest reported temperatures of growth, against 47 K for guessing, and by 267 K (50%; +255 K) in 8 of decomposition, or 126 K (24%; +37 K) with graphite, against 86 K. Temperatures outside 50 to 650 °C count as those ends, and without graphite 9 of the 15 precursors didn't decompose below 650 °C. Most of the processes that grew the metal burn the ligands of Ru, Rh or Ir, and none confirms the model's growth from a chloride, or of a silicide or an aluminide. The model also missed our pass mark on published processes for Co, Cu, Ni, Pt, W and four nitrides, with no silicide or aluminide among them. They were listed beforehand, but the model was then changed after runs on closely related cycles, and a few weren't calculated. In rev-vdW-DF2 it grew the metal in 13 of 15 that did (7 if every adsorbate crowds every other, and 4 in RPBE), though two of those were only a Cu precursor's own decomposition. The count stayed at 13 until more of nitrogen's steps were added, which made it 14, but that came after these results had been seen, so the gain is no test. It grew the metal in just 2 of 12 more that had been set aside as poorer tests. It grew a conducting nitride in 2 of 10 that did, and only from 450 °C. Of 28 that gave an oxide, another nitride or nothing, it wrongly grew the conductor in 11 (4 with that crowding), and nothing in 14. With O₂ or O₃ as the only co-reactant, all 12 processes of Co, Cu, Ni and W really gave oxides, but it gave the metal in 7. It was off by a mean 122 K (23% of the absolute temperature; +89 K with its sign) in 11 lowest reported temperatures of growth, most of all on the nitrides, against 79 K for guessing their median. In 11 temperatures of decomposition, many only bounds and none on Cu or Ni, it was off by 264 K (51%; +264 K), or 135 K (26%; +84 K) with graphite, against 66 K. Those figures count as 650 °C the 2 that didn't grow below that, and the 7 that didn't decompose (1 with graphite)."], "members": [{"member": "Co(CH2CHCH2)(CO)3", "note": "No temperature can be given in RPBE. With shared crowding, none. The precursor's carbon has no sink in the model's main runs, so any that stays shuts the face, and limits the growth by assumption. A lack of deposition by the precursor alone, or a window's upper end, is therefore no sign that it's stable. In the other limit, if its carbon can also become graphite with no barrier, which may be too easy, the precursor alone first goes on depositing at 475 °C in rev-vdW-DF2.", "rev-vdW-DF2": 748.0, "optB88-vdW": 723.0}, {"member": "Co(CO)3(NO)", "note": "No temperature can be given in rev-vdW-DF2, r²SCAN+rVV10, optB88-vdW and RPBE. The precursor's carbon has no sink in the model's main runs, so any that stays shuts the face, and limits the growth by assumption. A lack of deposition by the precursor alone, or a window's upper end, is therefore no sign that it's stable. In the other limit, if its carbon can also become graphite with no barrier, which may be too easy, the precursor alone still stops up to 650 °C in rev-vdW-DF2. Other residues, or fragments that don't reach bare C, can still shut the face, so that is no sign of stability either. Near or below the simulated amounts of N* and O*, DFT's layers rebuild the face or react, so their saturation is unsure, and a real face may go on reacting."}, {"member": "Co(EtCp)2", "note": "No temperature can be given in RPBE. With shared crowding, none. Any metal from the precursor by itself grows at this compound face's rates, though it would soon cover the face, so such growth may be false. The precursor's carbon has no sink in the model's main runs, so any that stays shuts the face, and limits the growth by assumption. A lack of deposition by the precursor alone, or a window's upper end, is therefore no sign that it's stable. In the other limit, if its carbon can also become graphite with no barrier, which may be too easy, the precursor alone first goes on depositing at 400 °C in rev-vdW-DF2.", "rev-vdW-DF2": 673.0, "optB88-vdW": 698.0}, {"member": "Co(Me-amd)2", "note": "No temperature can be given in RPBE. With shared crowding, none. The precursor's carbon has no sink in the model's main runs, so any that stays shuts the face, and limits the growth by assumption. A lack of deposition by the precursor alone, or a window's upper end, is therefore no sign that it's stable. In the other limit, if its carbon can also become graphite with no barrier, which may be too easy, the precursor alone first goes on depositing at 350 °C in rev-vdW-DF2. Each functional takes free Co(Me-amd)2 at its own lowest spin, with 1 unpaired electron in rev-vdW-DF2, but 3 in r²SCAN+rVV10. On the face they all began from rev-vdW-DF2's spin, so one that favours another may bind it too weakly, by up to several tenths of an eV.", "rev-vdW-DF2": 623.0, "r²SCAN+rVV10": 698.0, "optB88-vdW": 598.0}, {"member": "Co(acac)2", "note": "No temperature can be given in rev-vdW-DF2, r²SCAN+rVV10, optB88-vdW and RPBE. The precursor's carbon has no sink in the model's main runs, so any that stays shuts the face, and limits the growth by assumption. A lack of deposition by the precursor alone, or a window's upper end, is therefore no sign that it's stable. In the other limit, if its carbon can also become graphite with no barrier, which may be too easy, the precursor alone still stops up to 650 °C in rev-vdW-DF2. Other residues, or fragments that don't reach bare C, can still shut the face, so that is no sign of stability either. Each functional takes free Co(acac)2 at its own lowest spin, with 1 unpaired electron in rev-vdW-DF2, but 3 in r²SCAN+rVV10. On the face they all began from rev-vdW-DF2's spin, so one that favours another may bind it too weakly, by up to several tenths of an eV."}, {"member": "Co(acac)3", "note": "No temperature can be given in rev-vdW-DF2, r²SCAN+rVV10, optB88-vdW and RPBE. The precursor's carbon has no sink in the model's main runs, so any that stays shuts the face, and limits the growth by assumption. A lack of deposition by the precursor alone, or a window's upper end, is therefore no sign that it's stable. In the other limit, if its carbon can also become graphite with no barrier, which may be too easy, the precursor alone still stops up to 650 °C in rev-vdW-DF2. Other residues, or fragments that don't reach bare C, can still shut the face, so that is no sign of stability either."}, {"member": "Co(iPr-amd)2", "note": "No temperature can be given in RPBE. With shared crowding, none. As the precursor lands, a ligand already lets go of much of its hold on the metal, so its binding includes that, and its first barriers aren't those of the whole molecule. Whether a search finds such a form is partly chance, and can make similar precursors' binding differ by over 2 eV. The precursor's carbon has no sink in the model's main runs, so any that stays shuts the face, and limits the growth by assumption. A lack of deposition by the precursor alone, or a window's upper end, is therefore no sign that it's stable. In the other limit, if its carbon can also become graphite with no barrier, which may be too easy, the precursor alone first goes on depositing at 375 °C in rev-vdW-DF2. Each functional takes free Co(iPr-amd)2 at its own lowest spin, with 1 unpaired electron in rev-vdW-DF2, but 3 in r²SCAN+rVV10 and 3 in RPBE. On the face they all began from rev-vdW-DF2's spin, so one that favours another may bind it too weakly, by up to several tenths of an eV.", "r²SCAN+rVV10": 698.0, "optB88-vdW": 623.0}, {"member": "Co(iPr-dad)2", "note": "No temperature can be given in RPBE. With shared crowding, none. The precursor's carbon has no sink in the model's main runs, so any that stays shuts the face, and limits the growth by assumption. A lack of deposition by the precursor alone, or a window's upper end, is therefore no sign that it's stable. In the other limit, if its carbon can also become graphite with no barrier, which may be too easy, the precursor alone first goes on depositing at 500 °C in rev-vdW-DF2.", "rev-vdW-DF2": 773.0, "r²SCAN+rVV10": 848.0, "optB88-vdW": 773.0}, {"member": "Co(tmeda)Cl2", "note": "No temperature can be given in RPBE. With shared crowding, none. Any metal from the precursor by itself grows at this compound face's rates, though it would soon cover the face, so such growth may be false. The precursor's carbon has no sink in the model's main runs, so any that stays shuts the face, and limits the growth by assumption. A lack of deposition by the precursor alone, or a window's upper end, is therefore no sign that it's stable. In the other limit, if its carbon can also become graphite with no barrier, which may be too easy, the precursor alone first goes on depositing at 400 °C in rev-vdW-DF2.", "rev-vdW-DF2": 673.0, "r²SCAN+rVV10": 773.0}, {"member": "Co2(CO)8", "note": "With shared crowding, 473 K. Any metal from the precursor by itself grows at this compound face's rates, though it would soon cover the face, so such growth may be false. The precursor's carbon has no sink in the model's main runs, so any that stays shuts the face, and limits the growth by assumption. A lack of deposition by the precursor alone, or a window's upper end, is therefore no sign that it's stable.", "r²SCAN+rVV10": 448.0, "optB88-vdW": 448.0}, {"member": "CoCp(CO)2", "note": "With shared crowding, 748 K. As the precursor lands, a ligand already lets go of much of its hold on the metal, so its binding includes that, and its first barriers aren't those of the whole molecule. Whether a search finds such a form is partly chance, and can make similar precursors' binding differ by over 2 eV. The precursor's carbon has no sink in the model's main runs, so any that stays shuts the face, and limits the growth by assumption. A lack of deposition by the precursor alone, or a window's upper end, is therefore no sign that it's stable. In the other limit, if its carbon can also become graphite with no barrier, which may be too easy, the precursor alone first goes on depositing at 450 °C in rev-vdW-DF2.", "rev-vdW-DF2": 723.0, "r²SCAN+rVV10": 748.0, "optB88-vdW": 748.0, "RPBE": 898.0}]}, {"quantity": "the width of the film's window of self-limited growth up to 400 °C, in K (25 for each temperature in it)", "methods_and_checks": ["Our own mean-field simulations of thermal ALD on one face of the film, every 25 °C from 50 to 650 °C, with rate constants from plane-wave DFT: rev-vdW-DF2's structures and vibrations, and each functional's single points. The model has only the film's own surface and buries free carbon only where a quantity says so, so it can miss the decomposition that ends a real window. It assumes that by-products never return, so that an uphill cycle can run, that a dose of Si or B limits itself, and that just one layer of a compound film can react in a cycle, and mixes freely. It also assumes that H and a co-reactant's own species don't crowd the precursor's, though in DFT's layers they do. Many windows rest on that, so a note gives rev-vdW-DF2's value with shared crowding where it differs. Each cycle has its own list of steps, whose choice can change a carbon-bearing precursor's growth hundreds of times, and decide whether there is any. A full layer can jam, since a step's products need their whole size in it, which can give a false lack of growth. Growth can be very sensitive to those sizes: making one residue 7% smaller cut one cycle's a hundredfold, and giving fragments that differ only in H their own sizes, in place of one, moved some onsets by over 200 K, in several functionals alike. Growth counts as the film's where it's near its composition, the precursor doesn't go on depositing with its residues, and no one foreign solid stays favoured, with over one atom a nm² of its foreign elements on the face, through all the doses (in unlimited growth, the precursor's) of the last cycle, or of most of the last ones where they swing. One usually is after some dose, so a real film may be impure. Growth doesn't count as self-limited where a longer dose of the precursor, or of a co-reactant with Al or Zn, was found to raise the deposit steeply, to several layers. All four functionals put every checked deposition from a halide, a carbonyl or RuO4 too far uphill, by about half of its enthalpy's mean size, so a lack of growth, or etching, may be false even where they agree. This model missed our pass mark against published processes (70% of each outcome right, and temperatures within 50 K, better than guessing their median and 75% in order). So did an earlier version, whose cases guided its changes. It ran at its own doses, on flat faces, and is fitted to no case, but wasn't built blind to any. Growth counted, self-limited or not, at any temperature that the paper tried, unless one foreign solid stayed favoured. The figures are rev-vdW-DF2's. Its new cases are too few for a pass. Of 6 processes that grew the metal, it grew it in 3, but all of those are just old cases with one more dose. In 6 that grew an oxide or a nitride, it grew no metal, but nothing else either. For 7 precursors, its temperatures of decomposition were a mean 219 K from the published ones (42% of the absolute temperature; +162 K with its sign), or 120 K (23%; +40 K) if their carbon can become graphite, against 85 K for guessing their median. Many of the published ones are only upper bounds, and one is disputed. On the old cases, which are no test of the changes, it grew the metal in 19 of the 24 that did (RPBE in 4, and rev-vdW-DF2 in 2 if every adsorbate crowds every other), and wrongly in 3 of the 11 that didn't. It was off by 78 K (16%; +58 K) in 18 lowest reported temperatures of growth, against 47 K for guessing, and by 267 K (50%; +255 K) in 8 of decomposition, or 126 K (24%; +37 K) with graphite, against 86 K. Temperatures outside 50 to 650 °C count as those ends, and without graphite 9 of the 15 precursors didn't decompose below 650 °C. Most of the processes that grew the metal burn the ligands of Ru, Rh or Ir, and none confirms the model's growth from a chloride, or of a silicide or an aluminide. The model also missed our pass mark on published processes for Co, Cu, Ni, Pt, W and four nitrides, with no silicide or aluminide among them. They were listed beforehand, but the model was then changed after runs on closely related cycles, and a few weren't calculated. In rev-vdW-DF2 it grew the metal in 13 of 15 that did (7 if every adsorbate crowds every other, and 4 in RPBE), though two of those were only a Cu precursor's own decomposition. The count stayed at 13 until more of nitrogen's steps were added, which made it 14, but that came after these results had been seen, so the gain is no test. It grew the metal in just 2 of 12 more that had been set aside as poorer tests. It grew a conducting nitride in 2 of 10 that did, and only from 450 °C. Of 28 that gave an oxide, another nitride or nothing, it wrongly grew the conductor in 11 (4 with that crowding), and nothing in 14. With O₂ or O₃ as the only co-reactant, all 12 processes of Co, Cu, Ni and W really gave oxides, but it gave the metal in 7. It was off by a mean 122 K (23% of the absolute temperature; +89 K with its sign) in 11 lowest reported temperatures of growth, most of all on the nitrides, against 79 K for guessing their median. In 11 temperatures of decomposition, many only bounds and none on Cu or Ni, it was off by 264 K (51%; +264 K), or 135 K (26%; +84 K) with graphite, against 66 K. Those figures count as 650 °C the 2 that didn't grow below that, and the 7 that didn't decompose (1 with graphite)."], "members": [{"member": "Co(CH2CHCH2)(CO)3", "note": "The precursor's carbon has no sink in the model's main runs, so any that stays shuts the face, and limits the growth by assumption. A lack of deposition by the precursor alone, or a window's upper end, is therefore no sign that it's stable. In the other limit, if its carbon can also become graphite with no barrier, which may be too easy, the precursor alone first goes on depositing at 475 °C in rev-vdW-DF2.", "rev-vdW-DF2": 0.0, "r²SCAN+rVV10": 0.0, "optB88-vdW": 0.0, "RPBE": 0.0}, {"member": "Co(CO)3(NO)", "note": "The precursor's carbon has no sink in the model's main runs, so any that stays shuts the face, and limits the growth by assumption. A lack of deposition by the precursor alone, or a window's upper end, is therefore no sign that it's stable. In the other limit, if its carbon can also become graphite with no barrier, which may be too easy, the precursor alone still stops up to 650 °C in rev-vdW-DF2. Other residues, or fragments that don't reach bare C, can still shut the face, so that is no sign of stability either. Near or below the simulated amounts of N* and O*, DFT's layers rebuild the face or react, so their saturation is unsure, and a real face may go on reacting.", "rev-vdW-DF2": 0.0, "r²SCAN+rVV10": 0.0, "optB88-vdW": 0.0, "RPBE": 0.0}, {"member": "Co(EtCp)2", "note": "Any metal from the precursor by itself grows at this compound face's rates, though it would soon cover the face, so such growth may be false. The precursor's carbon has no sink in the model's main runs, so any that stays shuts the face, and limits the growth by assumption. A lack of deposition by the precursor alone, or a window's upper end, is therefore no sign that it's stable. In the other limit, if its carbon can also become graphite with no barrier, which may be too easy, the precursor alone first goes on depositing at 400 °C in rev-vdW-DF2.", "rev-vdW-DF2": 0.0, "r²SCAN+rVV10": 0.0, "optB88-vdW": 0.0, "RPBE": 0.0}, {"member": "Co(Me-amd)2", "note": "The precursor's carbon has no sink in the model's main runs, so any that stays shuts the face, and limits the growth by assumption. A lack of deposition by the precursor alone, or a window's upper end, is therefore no sign that it's stable. In the other limit, if its carbon can also become graphite with no barrier, which may be too easy, the precursor alone first goes on depositing at 350 °C in rev-vdW-DF2. Each functional takes free Co(Me-amd)2 at its own lowest spin, with 1 unpaired electron in rev-vdW-DF2, but 3 in r²SCAN+rVV10. On the face they all began from rev-vdW-DF2's spin, so one that favours another may bind it too weakly, by up to several tenths of an eV.", "rev-vdW-DF2": 0.0, "r²SCAN+rVV10": 0.0, "optB88-vdW": 0.0, "RPBE": 0.0}, {"member": "Co(acac)2", "note": "The precursor's carbon has no sink in the model's main runs, so any that stays shuts the face, and limits the growth by assumption. A lack of deposition by the precursor alone, or a window's upper end, is therefore no sign that it's stable. In the other limit, if its carbon can also become graphite with no barrier, which may be too easy, the precursor alone still stops up to 650 °C in rev-vdW-DF2. Other residues, or fragments that don't reach bare C, can still shut the face, so that is no sign of stability either. Each functional takes free Co(acac)2 at its own lowest spin, with 1 unpaired electron in rev-vdW-DF2, but 3 in r²SCAN+rVV10. On the face they all began from rev-vdW-DF2's spin, so one that favours another may bind it too weakly, by up to several tenths of an eV.", "rev-vdW-DF2": 0.0, "r²SCAN+rVV10": 0.0, "optB88-vdW": 0.0, "RPBE": 0.0}, {"member": "Co(acac)3", "note": "The precursor's carbon has no sink in the model's main runs, so any that stays shuts the face, and limits the growth by assumption. A lack of deposition by the precursor alone, or a window's upper end, is therefore no sign that it's stable. In the other limit, if its carbon can also become graphite with no barrier, which may be too easy, the precursor alone still stops up to 650 °C in rev-vdW-DF2. Other residues, or fragments that don't reach bare C, can still shut the face, so that is no sign of stability either.", "rev-vdW-DF2": 0.0, "r²SCAN+rVV10": 0.0, "optB88-vdW": 0.0, "RPBE": 0.0}, {"member": "Co(iPr-amd)2", "note": "As the precursor lands, a ligand already lets go of much of its hold on the metal, so its binding includes that, and its first barriers aren't those of the whole molecule. Whether a search finds such a form is partly chance, and can make similar precursors' binding differ by over 2 eV. The precursor's carbon has no sink in the model's main runs, so any that stays shuts the face, and limits the growth by assumption. A lack of deposition by the precursor alone, or a window's upper end, is therefore no sign that it's stable. In the other limit, if its carbon can also become graphite with no barrier, which may be too easy, the precursor alone first goes on depositing at 375 °C in rev-vdW-DF2. Each functional takes free Co(iPr-amd)2 at its own lowest spin, with 1 unpaired electron in rev-vdW-DF2, but 3 in r²SCAN+rVV10 and 3 in RPBE. On the face they all began from rev-vdW-DF2's spin, so one that favours another may bind it too weakly, by up to several tenths of an eV.", "rev-vdW-DF2": 0.0, "r²SCAN+rVV10": 0.0, "optB88-vdW": 0.0, "RPBE": 0.0}, {"member": "Co(iPr-dad)2", "note": "The precursor's carbon has no sink in the model's main runs, so any that stays shuts the face, and limits the growth by assumption. A lack of deposition by the precursor alone, or a window's upper end, is therefore no sign that it's stable. In the other limit, if its carbon can also become graphite with no barrier, which may be too easy, the precursor alone first goes on depositing at 500 °C in rev-vdW-DF2.", "rev-vdW-DF2": 0.0, "r²SCAN+rVV10": 0.0, "optB88-vdW": 0.0, "RPBE": 0.0}, {"member": "Co(tmeda)Cl2", "note": "With shared crowding, 200 K. Any metal from the precursor by itself grows at this compound face's rates, though it would soon cover the face, so such growth may be false. The precursor's carbon has no sink in the model's main runs, so any that stays shuts the face, and limits the growth by assumption. A lack of deposition by the precursor alone, or a window's upper end, is therefore no sign that it's stable. In the other limit, if its carbon can also become graphite with no barrier, which may be too easy, the precursor alone first goes on depositing at 400 °C in rev-vdW-DF2. At 250 to 300 °C in optB88-vdW the cycles don't settle, but swing, and their mean is given. Such swings need the model's uniform layer, and may not be real. In rev-vdW-DF2 at 200 to 400 °C a dose converts or removes nearly all of the main solid in the one layer within reach, so with a deeper reach it might go on.", "r²SCAN+rVV10": 0.0, "RPBE": 0.0}, {"member": "Co2(CO)8", "note": "With shared crowding, 75 K. Any metal from the precursor by itself grows at this compound face's rates, though it would soon cover the face, so such growth may be false. The precursor's carbon has no sink in the model's main runs, so any that stays shuts the face, and limits the growth by assumption. A lack of deposition by the precursor alone, or a window's upper end, is therefore no sign that it's stable. Growth counts as self-limited at 425 to 450 °C in RPBE, though it's unlimited at a lower temperature. Only thresholds tell the two apart, so it may still rise in step with the dose.", "rev-vdW-DF2": 0.0, "r²SCAN+rVV10": 25.0, "optB88-vdW": 0.0, "RPBE": 0.0}, {"member": "CoCl2", "note": "For this halide the functionals may err downhill. rev-vdW-DF2's enthalpy of 1/2 [CoCl2]2(g) → Co(s) + Cl2(g) at 25 °C is 0.99 eV, 40% under ωB97M-V's 1.66 (which uses the metal's measured sublimation), and optB88-vdW's is near it. So their growth, above all by the precursor alone, may be false or begin too cold. Any metal from the precursor by itself grows at this compound face's rates, though it would soon cover the face, so such growth may be false. The model doesn't let it, so any growth there may be false. Growth counts as self-limited at 425 to 475 °C in optB88-vdW, though it's unlimited at a lower temperature. Only thresholds tell the two apart, so it may still rise in step with the dose. At 350 to 375 °C in r²SCAN+rVV10 the cycles don't settle, but swing, and their mean is given. Such swings need the model's uniform layer, and may not be real.", "rev-vdW-DF2": 0.0, "optB88-vdW": 0.0, "RPBE": 0.0}, {"member": "CoCp(CO)2", "note": "As the precursor lands, a ligand already lets go of much of its hold on the metal, so its binding includes that, and its first barriers aren't those of the whole molecule. Whether a search finds such a form is partly chance, and can make similar precursors' binding differ by over 2 eV. The precursor's carbon has no sink in the model's main runs, so any that stays shuts the face, and limits the growth by assumption. A lack of deposition by the precursor alone, or a window's upper end, is therefore no sign that it's stable. In the other limit, if its carbon can also become graphite with no barrier, which may be too easy, the precursor alone first goes on depositing at 450 °C in rev-vdW-DF2.", "rev-vdW-DF2": 0.0, "r²SCAN+rVV10": 0.0, "optB88-vdW": 0.0, "RPBE": 0.0}, {"member": "CoH(PF3)4", "note": "Any metal from the precursor by itself grows at this compound face's rates, though it would soon cover the face, so such growth may be false. ", "rev-vdW-DF2": 0.0, "r²SCAN+rVV10": 0.0, "optB88-vdW": 0.0, "RPBE": 0.0}]}]}